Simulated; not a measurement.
{"material": "P6/mmm ThIr₅(11-21) on Fmmm Cs₂P₃(001)", "family": "metals on semiconductors and insulators", "design": {"substrate": "Cs2P3", "film": "ThIr5", "fit": 1}, "method": "One abrupt interface between two stoichiometric slabs in vacuum, at 0 K, with the film strained to the substrate. Indices are on the axes of each space group's standard setting. Each crystal was relaxed beforehand in r²SCAN+rVV10 in VASP. The learned potential PET-MAD ranked its faces and endings, and with D3 chose the arrangement, and but for magnetic metals and some other magnets set the film's thinning and inner displacements and each slab's far face, which DFT holds as they are. r²SCAN+rVV10 in our DFT code (PAW, 480 eV, dipole correction) relaxed up to 6 Å on each side of the interface, and the same atoms of each slab alone, for up to three pairs of endings. The values are those of the pair with the highest work of separation less the cost of its two cuts, which is the potential's less what the bare slabs gain in DFT. Band edges are those of the unstrained bulk crystals in HSE06, plus any spin–orbit shift from r²SCAN in VASP, lined up by the atoms' potentials in each slab's middle, and followed to the interface along any field there.", "check_against_measurements": {"summary": "The barriers were compared with published measurements on 249 pairs, whatever face was measured and with a pair's two barriers related by its measured gap, and were 0.45 eV off for electrons and 0.53 for holes (root mean square), with the largest misses on wide gaps. Their differences between two substrates under one metal beat predicting none, though for electrons only narrowly without the gaps of over 5 eV, but those between two metals on one substrate didn't: they were 0.44 eV off against 0.38, though 70% of those measured at 0.2 eV or more had the right sign. The works were compared with those of 62 pairs, mostly from liquid drops on ceramics or glass and then raised by 28% (the median by which the solid metals' calculated surface energies exceed their liquids' measured surface tensions), and were 0.76 J/m² too high on average, most of all on nitrides, SiC and diamond, and their differences were worse than predicting none (1.04 against 0.54 J/m²). The dipole is unchecked. Where two metals' barriers were calculated to differ by 0.65 eV or more, the measured difference was typically a third of that, so a ranking of metals is the calculation's, and may not hold in real contacts. The 25 electron barriers that were calculated at 0.6 eV or less, with 1.5 eV or more for holes, were 0.5 eV too low on average. About a fifth of the library was added after this comparison: most of its magnets, ordered alloys and semimetals, every crystal of over 24 atoms, and those with Pr, Nd or a noble gas. Eleven electron barriers with those metals, seven of them Cr's, were then 0.77 eV off, or 0.43 without Cr on BN, which was 2.2 eV too low. Three more were stopped unfinished.", "properties": {"electron barrier": {"bar": "missed, with an error in a change of substrate of 0.63 eV, against a bar of 0.40 and 1.31 for predicting no change", "least_change_taken_as_resolved": "0.65 eV"}, "hole barrier": {"bar": "missed, with an error in a change of substrate of 0.80 eV, against a bar of 0.40 and 1.71 for predicting no change", "least_change_taken_as_resolved": "0.8 eV"}}, "failed": {"a barrier's change between two metals on one substrate": "an error of 0.44 eV, against a bar of 0.40 and 0.38 for predicting no change", "work of separation": "an error in a change of 1.04 J/m², against a bar of 0.45 and 0.54 for predicting no change"}}, "known_limit": "Against measurements of liquid metals on crystals with a gap, this method's works of separation did worse than predicting no change. They are those of ideal, clean faces, and can be many times the measured ones, above all on diamond, SiC and nitrides. Our DFT code often warns that a k-mesh, which is shifted off Γ, lacks the crystal's symmetry. For 107 bulk crystals with that warning, the HSE06 gaps were within 0.1 eV of VASP's. Its effect on the slabs is untested.", "warnings": ["Nothing tests how far the two crystals would react in time, or whether this interface could be grown. Other faces, endings or oxygen contents can give very different values."], "caution": "Some of these results are doubtful; see the notes after them.", "substrate": {"formula": "Cs2P3", "space_group": "Fmmm", "lattice_lengths_A": [9.42, 9.976, 14.971], "face": "(001)", "cells_in_the_ending": 1, "outer_planes_before_relaxing": "Cs, P at 1.6 Å, P₂ at 2.7 Å (the cut goes through a plane of Cs₂, and leaves it partly filled, with Cs)", "on_the_relaxed_bare_face": "each element's outermost atom lies at a depth of 0.0 Å for Cs and 1.2 Å for P", "hse06_gap_eV": 1.39, "r2scan_rvv10_gap_without_spin_orbit_coupling_eV": 1.02, "spin_orbit_coupling_included": true, "bare_ionisation_energy_eV": 1.55, "bare_electron_affinity_eV": 0.16}, "film": {"formula": "ThIr5", "space_group": "P6/mmm", "lattice_lengths_A": [5.281, 5.281, 4.333], "face": "(11-21)", "cells_in_the_ending": 1, "outer_planes_before_relaxing": "Ir, ThIr₄ at 1.1 Å, Ir at 2.3 Å", "on_the_relaxed_bare_face": "each element's outermost atom lies at a depth of 0.0 Å for Ir and 0.7 Å for Th", "note": "The lattice lengths are the unstrained crystal's, and the bare levels the strained film's.", "bare_work_function_eV": 4.9}, "fit": "1 cell of ThIr₅(11-21) on 1 of Cs₂P₃(001), with [2-1-1-3] along [110], in 47.0 Å² and 66 atoms; the film is strained by +3.0% and −1.7% in the plane and −1.0% along its normal", "values": {"electron_barrier_eV": 0.98, "hole_barrier_eV": 0.41, "work_of_separation_J_per_m2": 1.09, "shortest_distance_across_A": 2.25, "interface_dipole_eV": 3.75}, "standard_errors": {}, "definitions": {"electron_barrier_eV": "The substrate's conduction edge less the Fermi level.", "hole_barrier_eV": "The Fermi level less the substrate's valence edge.", "work_of_separation_J_per_m2": "The energy to part the interface into two relaxed slabs, with the film still strained.", "shortest_distance_across_A": "The shortest distance between an atom of the substrate and one of the film.", "interface_dipole_eV": "How far joining raises the film's levels against the substrate's, from where a common vacuum level puts them."}, "search": ["the learned potential PET-MAD, with D3's dispersion, relaxed 32 placings of 2 pairs of endings, and has a work of separation of 1.11 J/m² for this one", "Cs₂P₃ ends, before relaxing and in one cell of its face, in Cs, P at 1.6 Å, P₂ at 2.7 Å (the cut goes through a plane of Cs₂, and leaves it partly filled, with Cs)", "ThIr₅ ends, before relaxing and in one cell of its face, in Ir, ThIr₄ at 1.1 Å, Ir at 2.3 Å"], "other_endings": ["in the same DFT with ThIr₅ ending in ThIr₄, Ir at 1.1 Å, ThIr₄ at 2.3 Å, which ranks 0.56 J/m² behind: electron barrier 1.32 eV, hole barrier 0.07 eV, dipole +3.11 eV and work of separation 0.50 J/m², with a bare work function of 4.60 eV for ThIr₅ and Ir–Cs nearest across (its joined cell's furthest atom, of Ir, moved 0.33 Å; less sure, for charge in r²SCAN's own bands and a slab that may have changed form)"], "bonding": "shortest distance across 2.25 Å (Ir–P, the film's atom first); contacts within 1.17 times their covalent radii and 0.7 Å of both atoms' shortest: Ir–P 2.1 per nm² at 2.25 Å, Ir–Cs 10.6 per nm² at 3.47–3.76 Å", "structure": {"cell_A": [[6.86, 0.0, 0.0], [0.393, 6.849, 0.0], [0.0, 0.0, 50.4]], "symbols": "Cs P P P Cs Cs P P P Cs Cs P P P Cs Cs P P P Cs Cs P P P Cs Cs P P P Cs Th Ir Ir Ir Ir Ir Th Ir Ir Ir Ir Ir Th Ir Ir Ir Ir Ir Th Ir Ir Ir Ir Ir Th Ir Ir Ir Ir Ir Th Ir Ir Ir Ir Ir", "substrate_atoms": 30, "positions_from_the_learned_potential_A": [[0.2, 3.43, 7.61], [3.63, 3.43, 8.99], [2.35, 4.76, 10.07], [4.9, 2.09, 10.07], [5.69, 5.44, 11.15], [1.57, 1.41, 11.15], [4.92, 2.1, 12.21], [2.33, 4.75, 12.21], [3.63, 3.42, 13.3], [3.43, 0.0, 14.89], [0.2, 3.42, 14.89], [0.0, 0.0, 16.47], [5.59, 1.35, 17.56], [1.66, 5.5, 17.56], [2.09, 1.97, 18.63], [5.16, 4.88, 18.63], [1.66, 5.5, 19.7], [5.59, 1.35, 19.7], [0.39, 6.85, 20.79], [7.06, 3.42, 22.37], [3.82, 6.85, 22.37], [3.63, 3.42, 23.96], [2.34, 4.73, 25.07], [4.85, 2.06, 25.07], [5.61, 5.29, 26.42], [1.44, 1.36, 25.68], [4.63, 1.86, 27.21], [2.14, 4.52, 27.21], [3.54, 3.34, 28.35], [0.7, 0.68, 29.12], [6.95, 6.58, 42.59], [3.78, 1.81, 42.66], [2.0, 3.71, 42.66], [3.04, 6.31, 42.79], [6.45, 2.7, 42.78], [4.55, 4.33, 41.91], [2.11, 2.02, 40.31], [6.97, 4.31, 40.84], [4.67, 6.74, 40.84], [5.39, 2.23, 40.47], [2.5, 5.3, 40.47], [7.07, 6.72, 39.65], [4.8, 4.56, 38.37], [2.53, 6.71, 38.28], [6.8, 2.18, 38.28], [1.1, 4.53, 38.36], [4.55, 0.87, 38.35], [2.52, 2.42, 37.41], [0.15, 0.18, 36.16], [4.87, 2.47, 36.16], [2.7, 4.77, 36.15], [3.41, 0.29, 36.05], [0.45, 3.42, 36.05], [5.23, 4.98, 35.12], [2.69, 2.57, 34.18], [0.57, 4.8, 33.62], [4.78, 0.33, 33.61], [5.99, 2.65, 33.9], [2.96, 5.85, 33.9], [0.44, 0.46, 32.93], [5.17, 4.89, 31.83], [2.88, 0.84, 31.83], [0.97, 2.87, 31.83], [2.17, 5.21, 31.57], [5.29, 1.9, 31.56], [3.21, 3.07, 30.5]], "relaxed_positions_A": [[0.2, 3.43, 7.61], [3.63, 3.43, 8.99], [2.35, 4.76, 10.07], [4.9, 2.09, 10.07], [5.69, 5.44, 11.15], [1.57, 1.41, 11.15], [4.92, 2.1, 12.21], [2.33, 4.75, 12.21], [3.63, 3.42, 13.3], [3.43, 0.0, 14.89], [0.2, 3.42, 14.89], [0.0, 0.0, 16.47], [5.59, 1.35, 17.56], [1.66, 5.5, 17.56], [2.09, 1.97, 18.63], [5.16, 4.88, 18.63], [1.66, 5.5, 19.7], [5.59, 1.35, 19.7], [0.39, 6.85, 20.79], [7.06, 3.42, 22.37], [3.82, 6.85, 22.37], [3.63, 3.42, 23.96], [2.42, 4.8, 25.08], [4.93, 2.14, 25.09], [5.65, 5.34, 26.29], [1.49, 1.41, 25.67], [4.64, 1.87, 27.23], [2.13, 4.54, 27.22], [3.71, 3.51, 28.32], [0.66, 0.63, 29.02], [6.9, 6.53, 42.52], [3.73, 1.76, 42.6], [1.95, 3.65, 42.59], [2.99, 6.26, 42.73], [6.4, 2.64, 42.72], [4.51, 4.28, 41.85], [2.06, 1.96, 40.25], [6.92, 4.26, 40.78], [4.63, 6.69, 40.77], [5.34, 2.17, 40.41], [2.45, 5.24, 40.41], [7.02, 6.66, 39.59], [4.75, 4.5, 38.31], [2.49, 6.65, 38.22], [6.75, 2.13, 38.22], [1.05, 4.48, 38.29], [4.51, 0.82, 38.29], [2.48, 2.37, 37.35], [0.11, 0.13, 36.1], [4.82, 2.41, 36.09], [2.65, 4.71, 36.09], [3.36, 0.23, 35.99], [0.4, 3.36, 35.99], [5.11, 4.85, 34.96], [2.7, 2.57, 34.02], [0.53, 4.71, 33.58], [4.71, 0.28, 33.58], [6.02, 2.56, 33.84], [2.88, 5.89, 33.84], [0.33, 0.34, 32.76], [5.17, 4.9, 31.74], [2.79, 0.74, 31.76], [0.88, 2.77, 31.76], [2.12, 5.09, 31.55], [5.18, 1.85, 31.55], [3.16, 3.01, 30.44]], "largest_force_eV_per_A": 0.063}, "notes_on_the_results": {"warnings": ["Cs₂P₃'s bare levels, and so the dipole, are those of its partly filled plane, and may be far from a real surface's. So may the line-up, where the crystals hardly bond.", "The joined cell has rearranged, moving an atom of Cs in Cs₂P₃ by 3.0 Å, and another search could end elsewhere."]}, "run_times": ["structure search with the learned potential PET-MAD and D3 (66 atoms): 186 s on 16 vCPUs (Intel Xeon).", "r²SCAN+rVV10 potentials and edges of a bulk crystal in our DFT code (10 atoms): 7 s on 16 vCPUs (AMD EPYC).", "HSE06 band edges of a bulk crystal in our DFT code (10 atoms): 12 s on 16 vCPUs (Intel Xeon).", "r²SCAN+rVV10 relaxation of a slab in our DFT code, 5 runs (30 to 66 atoms): 33 to 297 s each on 16 vCPUs (AMD EPYC, Intel Xeon).", "r²SCAN+rVV10 single point of a slab in our DFT code, 5 runs (30 to 66 atoms): 34 to 298 s each on 16 vCPUs (AMD EPYC, Intel Xeon)."]}